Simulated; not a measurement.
{"material": "Imm2 Cu₂SnTe₃(101) on P-62m CaAgAs(10-10)", "family": "metals on semiconductors and insulators", "design": {"substrate": "CaAgAs", "film": "Cu2SnTe3", "fit": 1}, "method": "One abrupt interface between two stoichiometric slabs in vacuum, at 0 K, with the film strained to the substrate. Indices are on the axes of each space group's standard setting. Each crystal was relaxed beforehand in r²SCAN+rVV10 in VASP. The learned potential PET-MAD ranked its faces and endings, and with D3 chose the arrangement, and but for magnetic metals and some other magnets set the film's thinning and inner displacements and each slab's far face, which DFT holds as they are. r²SCAN+rVV10 in our DFT code (PAW, 480 eV, dipole correction) relaxed up to 6 Å on each side of the interface, and the same atoms of each slab alone, for up to three pairs of endings. The values are those of the pair with the highest work of separation less the cost of its two cuts, which is the potential's less what the bare slabs gain in DFT. Band edges are those of the unstrained bulk crystals in HSE06, plus any spin–orbit shift, lined up by the atoms' potentials in each slab's middle, and followed to the interface along any field there. The spin–orbit shifts of CaAgAs are HSE06's own, on that build. They're how far the whole zone's edges move, against the mean potential, when the coupling is turned on.", "check_against_measurements": {"summary": "The barriers were compared with published measurements on 249 pairs, whatever face was measured and with a pair's two barriers related by its measured gap, and were 0.45 eV off for electrons and 0.53 for holes (root mean square), with the largest misses on wide gaps. Their differences between two substrates under one metal beat predicting none, though for electrons only narrowly without the gaps of over 5 eV, but those between two metals on one substrate didn't: they were 0.44 eV off against 0.38, though 70% of those measured at 0.2 eV or more had the right sign. The works were compared with those of 62 pairs, mostly from liquid drops on ceramics or glass and then raised by 28% (the median by which the solid metals' calculated surface energies exceed their liquids' measured surface tensions), and were 0.76 J/m² too high on average, most of all on nitrides, SiC and diamond, and their differences were worse than predicting none (1.04 against 0.54 J/m²). The dipole is unchecked. Where two metals' barriers were calculated to differ by 0.65 eV or more, the measured difference was typically a third of that, so a ranking of metals is the calculation's, and may not hold in real contacts. The 25 electron barriers that were calculated at 0.6 eV or less, with 1.5 eV or more for holes, were 0.5 eV too low on average. About a fifth of the library was added after this comparison: most of its magnets, ordered alloys and semimetals, every crystal of over 24 atoms, and those with Pr, Nd or a noble gas. Eleven electron barriers with those metals, seven of them Cr's, were then 0.77 eV off, or 0.43 without Cr on BN, which was 2.2 eV too low. Three more were stopped unfinished.", "properties": {"electron barrier": {"bar": "missed, with an error in a change of substrate of 0.63 eV, against a bar of 0.40 and 1.31 for predicting no change", "least_change_taken_as_resolved": "0.65 eV"}, "hole barrier": {"bar": "missed, with an error in a change of substrate of 0.80 eV, against a bar of 0.40 and 1.71 for predicting no change", "least_change_taken_as_resolved": "0.8 eV"}}, "failed": {"a barrier's change between two metals on one substrate": "an error of 0.44 eV, against a bar of 0.40 and 0.38 for predicting no change", "work of separation": "an error in a change of 1.04 J/m², against a bar of 0.45 and 0.54 for predicting no change"}}, "known_limit": "Against measurements of liquid metals on crystals with a gap, this method's works of separation did worse than predicting no change. They are those of ideal, clean faces, and can be many times the measured ones, above all on diamond, SiC and nitrides.", "warnings": ["Nothing tests how far the two crystals would react in time, or whether this interface could be grown. Other faces, endings or oxygen contents can give very different values."], "caution": "Some of these results are doubtful; see the notes after them.", "substrate": {"formula": "CaAgAs", "space_group": "P-62m", "lattice_lengths_A": [7.18, 7.18, 4.264], "face": "(10-10)", "cells_in_the_ending": 1, "outer_planes_before_relaxing": "Ag, As at 0.5 Å, Ca at 1.0 Å, Ca at 2.1 Å", "on_the_relaxed_bare_face": "each element's outermost atom lies at a depth of 0.0 Å for Ag, 0.2 Å for As and 0.6 Å for Ca", "hse06_gap_eV": 0.06, "r2scan_rvv10_gap_without_spin_orbit_coupling_eV": 0.1, "spin_orbit_coupling_included": true, "bare_ionisation_energy_eV": 3.73, "bare_electron_affinity_eV": 3.67}, "film": {"formula": "Cu2SnTe3", "space_group": "Imm2", "lattice_lengths_A": [4.349, 12.919, 6.039], "face": "(101)", "cells_in_the_ending": 1, "outer_planes_before_relaxing": "Cu₂Sn, Te₃ at 0.9 Å", "on_the_relaxed_bare_face": "each element's outermost atom lies at a depth of 0.0 Å for Sn, 1.3 Å for Cu and 1.4 Å for Te", "note": "The lattice lengths are the unstrained crystal's, and the bare levels the strained film's.", "bare_work_function_eV": 4.33}, "fit": "2 cells of Cu₂SnTe₃(101) on 3 of CaAgAs(10-10), with [10-1] along [1-210], in 91.9 Å² and 156 atoms; the film is strained by −1.0% and −3.5% in the plane and +1.9% along its normal", "values": {"electron_barrier_eV": 0.2, "hole_barrier_eV": -0.14, "work_of_separation_J_per_m2": 1.25, "shortest_distance_across_A": 2.36, "interface_dipole_eV": 0.46}, "standard_errors": {"electron_barrier_eV": 0.2, "hole_barrier_eV": 0.2, "interface_dipole_eV": 0.2}, "definitions": {"electron_barrier_eV": "The substrate's conduction edge less the Fermi level.", "hole_barrier_eV": "The Fermi level less the substrate's valence edge.", "work_of_separation_J_per_m2": "The energy to part the interface into two relaxed slabs, with the film still strained.", "shortest_distance_across_A": "The shortest distance between an atom of the substrate and one of the film.", "interface_dipole_eV": "How far joining raises the film's levels against the substrate's, from where a common vacuum level puts them.", "standard_errors": "Rough allowances for tied endings, a field in a slab, charge in r²SCAN's bands or a semimetal's gap on the k-mesh. They aren't statistical, and leave out the method's own error."}, "search": ["the learned potential PET-MAD, with D3's dispersion, relaxed 48 placings of 3 pairs of endings, and has a work of separation of 1.33 J/m² for this one", "CaAgAs ends, before relaxing and in one cell of its face, in Ag, As at 0.5 Å, Ca at 1.0 Å, Ca at 2.1 Å", "Cu₂SnTe₃ ends, before relaxing and in one cell of its face, in Cu₂Sn, Te₃ at 0.9 Å"], "other_endings": ["in the same DFT with CaAgAs ending in Ca, As at 0.5 Å, Ag at 1.0 Å, CaAgAs at 2.6 Å, which ranks 0.07 J/m² behind: electron barrier 0.26 eV, hole barrier −0.20 eV, dipole +1.52 eV and work of separation 1.17 J/m², with a bare ionisation energy of 2.61 eV for CaAgAs and Cu–As nearest across (its joined cell's furthest atom, of Te, moved 1.10 Å; less sure, for charge in r²SCAN's own bands and a negative barrier)", "in the same DFT with CaAgAs ending in CaAgAs, Ag at 1.6 Å, As at 2.1 Å, Ca at 2.6 Å, which ranks 0.13 J/m² behind: electron barrier 0.10 eV, hole barrier −0.04 eV, dipole +0.97 eV and work of separation 1.12 J/m², with a bare ionisation energy of 3.32 eV for CaAgAs and Cu–As nearest across (its joined cell's furthest atom, of Sn, moved 0.32 Å; less sure, for charge in r²SCAN's own bands and a negative barrier)"], "bonding": "shortest distance across 2.36 Å (Cu–As, the film's atom first); contacts within 1.17 times their covalent radii and 0.7 Å of both atoms' shortest: Cu–As 2.2 per nm² at 2.36 Å, Sn–As 1.1 per nm² at 2.57 Å, Cu–Ag 4.4 per nm² at 2.70–2.92 Å, Te–Ag 3.3 per nm² at 2.72–3.08 Å, Sn–Ag 2.2 per nm² at 2.79 Å, Sn–Ca 1.1 per nm² at 3.43 Å", "structure": {"cell_A": [[0.0, 7.18, 0.0], [-12.792, 0.0, 0.0], [0.0, 0.0, 50.4]], "symbols": "Ca Ag As Ag As Ca Ca As Ag Ca Ag As Ag As Ca Ca As Ag Ca Ag As Ag As Ca Ca As Ag Ca Ag As Ag As Ca Ca As Ag Ca Ag As Ag As Ca Ca As Ag Ca Ag As Ag As Ca Ca As Ag Ca Ag As Ag As Ca Ca As Ag Ca Ag As Ag As Ca Ca As Ag Ca Ag As Ag As Ca Ca As Ag Ca Ag As Ag As Ca Ca As Ag Ca Ag As Ag As Ca Ca As Ag Ca Ag As Ag As Ca Ca As Ag Te Te Te Sn Cu Cu Te Te Te Sn Cu Cu Te Te Te Sn Cu Cu Te Te Te Sn Cu Cu Te Te Te Sn Cu Cu Te Te Te Sn Cu Cu Te Te Te Sn Cu Cu Te Te Te Sn Cu Cu", "substrate_atoms": 108, "positions_from_the_learned_potential_A": [[-8.53, 2.9, 6.93], [-6.4, 5.59, 7.1], [-8.53, 0.01, 6.84], [-6.4, 0.9, 8.39], [-6.4, 3.57, 8.84], [-8.53, 5.73, 9.44], [-8.53, 2.07, 10.49], [-6.4, 7.18, 11.01], [-6.4, 4.49, 11.5], [-8.53, 6.56, 13.05], [-6.4, 1.8, 13.05], [-8.53, 3.59, 13.05], [-6.4, 4.49, 14.6], [-6.4, 0.0, 15.12], [-8.53, 2.1, 15.62], [-8.53, 5.69, 16.69], [-6.4, 3.59, 17.19], [-6.4, 0.9, 17.71], [-8.53, 2.97, 19.27], [-6.4, 5.39, 19.27], [-8.53, 7.18, 19.27], [-6.4, 0.9, 20.82], [-6.4, 3.59, 21.34], [-8.53, 5.69, 21.84], [-8.53, 2.1, 22.91], [-6.4, 7.18, 23.41], [-6.4, 4.49, 23.93], [-8.51, 6.58, 25.49], [-6.38, 1.81, 25.49], [-8.52, 3.6, 25.43], [-6.39, 4.51, 26.98], [-6.39, 7.14, 27.53], [-8.51, 2.15, 27.98], [-8.47, 5.72, 29.33], [-6.43, 3.59, 29.46], [-6.57, 0.99, 29.97], [-4.26, 2.9, 6.93], [-2.13, 5.59, 7.1], [-4.26, 0.01, 6.84], [-2.14, 0.9, 8.39], [-2.13, 3.57, 8.84], [-4.27, 5.73, 9.44], [-4.26, 2.07, 10.49], [-2.13, 7.18, 11.01], [-2.13, 4.49, 11.5], [-4.26, 6.56, 13.05], [-2.13, 1.8, 13.05], [-4.26, 3.59, 13.05], [-2.13, 4.49, 14.6], [-2.13, 0.0, 15.12], [-4.26, 2.1, 15.62], [-4.26, 5.69, 16.69], [-2.13, 3.59, 17.19], [-2.13, 0.9, 17.71], [-4.26, 2.97, 19.27], [-2.13, 5.39, 19.27], [-4.26, 7.18, 19.27], [-2.13, 0.9, 20.82], [-2.13, 3.59, 21.34], [-4.26, 5.69, 21.84], [-4.26, 2.1, 22.91], [-2.13, 7.18, 23.41], [-2.13, 4.49, 23.93], [-4.26, 6.57, 25.5], [-2.15, 1.81, 25.49], [-4.26, 3.58, 25.44], [-2.14, 4.51, 26.97], [-2.13, 7.15, 27.53], [-4.26, 2.12, 28.07], [-4.26, 5.6, 29.3], [-2.1, 3.59, 29.46], [-1.95, 0.99, 29.97], [-0.0, 2.9, 6.93], [-10.66, 5.59, 7.1], [-12.79, 0.01, 6.84], [-10.67, 0.9, 8.39], [-10.66, 3.57, 8.84], [-0.0, 5.73, 9.44], [-0.0, 2.07, 10.49], [-10.66, 7.18, 11.01], [-10.66, 4.49, 11.5], [0.0, 6.56, 13.05], [-10.66, 1.8, 13.05], [0.0, 3.59, 13.05], [-10.66, 4.49, 14.6], [-10.66, 0.0, 15.12], [0.0, 2.1, 15.62], [0.0, 5.69, 16.69], [-10.66, 3.59, 17.19], [-10.66, 0.9, 17.71], [0.0, 2.97, 19.27], [-10.66, 5.39, 19.27], [0.0, 7.18, 19.27], [-10.66, 0.9, 20.82], [-10.66, 3.59, 21.34], [0.0, 5.69, 21.84], [0.0, 2.1, 22.91], [-10.66, 7.18, 23.41], [-10.66, 4.49, 23.93], [-0.01, 6.58, 25.49], [-10.66, 1.82, 25.47], [-0.0, 3.6, 25.42], [-10.66, 4.62, 26.86], [-10.66, 0.02, 27.53], [-0.02, 2.16, 27.98], [-0.06, 5.72, 29.33], [-10.66, 3.65, 29.35], [-10.67, 1.06, 29.97], [-1.97, 6.91, 43.55], [-0.15, 3.32, 43.56], [-10.65, 0.01, 43.56], [-10.65, 4.59, 42.71], [-12.78, 0.99, 42.55], [-2.12, 4.58, 42.56], [-1.96, 4.45, 40.01], [-0.15, 0.87, 40.0], [-10.66, 4.72, 39.81], [-10.64, 2.03, 39.05], [-0.06, 5.75, 38.97], [-2.07, 2.15, 38.97], [-1.96, 1.99, 36.43], [-0.15, 5.61, 36.43], [-10.65, 2.27, 36.21], [-10.64, 6.75, 35.41], [-0.04, 3.3, 35.42], [-2.04, 6.88, 35.35], [-2.01, 6.78, 32.73], [-0.23, 3.15, 32.9], [-4.26, 3.51, 32.69], [-4.26, 0.95, 31.55], [-0.02, 0.85, 31.75], [-2.09, 4.49, 31.64], [-8.37, 3.32, 43.55], [-6.54, 6.91, 43.56], [-4.26, 3.6, 43.56], [-4.26, 1.0, 42.71], [-6.38, 4.58, 42.55], [-8.52, 0.99, 42.56], [-8.35, 0.86, 40.01], [-6.55, 4.46, 40.0], [-4.26, 1.13, 39.81], [-4.24, 5.62, 39.05], [-6.45, 2.16, 38.97], [-8.47, 5.74, 38.97], [-8.35, 5.58, 36.43], [-6.54, 2.02, 36.43], [-4.25, 5.9, 36.16], [-4.25, 3.19, 35.49], [-6.47, 6.9, 35.36], [-8.47, 3.29, 35.4], [-8.29, 3.14, 32.88], [-6.5, 6.79, 32.74], [-10.66, 6.9, 32.44], [-10.66, 4.09, 31.89], [-6.44, 4.5, 31.64], [-8.5, 0.84, 31.74]], "relaxed_positions_A": [[-8.53, 2.9, 6.93], [-6.4, 5.59, 7.1], [-8.53, 0.01, 6.84], [-6.4, 0.9, 8.39], [-6.4, 3.57, 8.84], [-8.53, 5.73, 9.44], [-8.53, 2.07, 10.49], [-6.4, 7.18, 11.01], [-6.4, 4.49, 11.5], [-8.53, 6.56, 13.05], [-6.4, 1.8, 13.05], [-8.53, 3.59, 13.05], [-6.4, 4.49, 14.6], [-6.4, 0.0, 15.12], [-8.53, 2.1, 15.62], [-8.53, 5.69, 16.69], [-6.4, 3.59, 17.19], [-6.4, 0.9, 17.71], [-8.53, 2.97, 19.27], [-6.4, 5.39, 19.27], [-8.53, 7.18, 19.27], [-6.4, 0.9, 20.82], [-6.4, 3.59, 21.34], [-8.53, 5.69, 21.84], [-8.53, 2.1, 22.91], [-6.4, 7.18, 23.41], [-6.4, 4.49, 23.93], [-8.51, 6.57, 25.49], [-6.37, 1.8, 25.48], [-8.52, 3.6, 25.44], [-6.38, 4.52, 27.02], [-6.4, 7.15, 27.56], [-8.51, 2.16, 27.98], [-8.47, 5.7, 29.35], [-6.43, 3.57, 29.5], [-6.55, 0.98, 30.0], [-4.26, 2.9, 6.93], [-2.13, 5.59, 7.1], [-4.26, 0.01, 6.84], [-2.14, 0.9, 8.39], [-2.13, 3.57, 8.84], [-4.27, 5.73, 9.44], [-4.26, 2.07, 10.49], [-2.13, 7.18, 11.01], [-2.13, 4.49, 11.5], [-4.26, 6.56, 13.05], [-2.13, 1.8, 13.05], [-4.26, 3.59, 13.05], [-2.13, 4.49, 14.6], [-2.13, 0.0, 15.12], [-4.26, 2.1, 15.62], [-4.26, 5.69, 16.69], [-2.13, 3.59, 17.19], [-2.13, 0.9, 17.71], [-4.26, 2.97, 19.27], [-2.13, 5.39, 19.27], [-4.26, 7.18, 19.27], [-2.13, 0.9, 20.82], [-2.13, 3.59, 21.34], [-4.26, 5.69, 21.84], [-4.26, 2.1, 22.91], [-2.13, 7.18, 23.41], [-2.13, 4.49, 23.93], [-4.26, 6.55, 25.5], [-2.16, 1.8, 25.48], [-4.26, 3.58, 25.47], [-2.14, 4.52, 27.02], [-2.13, 7.15, 27.56], [-4.26, 2.11, 28.09], [-4.26, 5.58, 29.33], [-2.09, 3.57, 29.5], [-1.97, 0.98, 30.0], [-0.0, 2.9, 6.93], [-10.66, 5.59, 7.1], [-12.79, 0.01, 6.84], [-10.67, 0.9, 8.39], [-10.66, 3.57, 8.84], [-0.0, 5.73, 9.44], [-0.0, 2.07, 10.49], [-10.66, 7.18, 11.01], [-10.66, 4.49, 11.5], [0.0, 6.56, 13.05], [-10.66, 1.8, 13.05], [0.0, 3.59, 13.05], [-10.66, 4.49, 14.6], [-10.66, 0.0, 15.12], [0.0, 2.1, 15.62], [0.0, 5.69, 16.69], [-10.66, 3.59, 17.19], [-10.66, 0.9, 17.71], [0.0, 2.97, 19.27], [-10.66, 5.39, 19.27], [0.0, 7.18, 19.27], [-10.66, 0.9, 20.82], [-10.66, 3.59, 21.34], [0.0, 5.69, 21.84], [0.0, 2.1, 22.91], [-10.66, 7.18, 23.41], [-10.66, 4.49, 23.93], [-0.02, 6.57, 25.49], [-10.66, 1.8, 25.47], [-0.01, 3.6, 25.44], [-10.66, 4.62, 26.87], [-10.66, 0.02, 27.55], [-0.02, 2.17, 27.98], [-0.06, 5.71, 29.35], [-10.66, 3.66, 29.38], [-10.66, 1.09, 29.98], [-1.97, 6.91, 43.6], [-0.15, 3.31, 43.6], [-10.65, 0.01, 43.6], [-10.66, 4.58, 42.75], [-12.78, 0.98, 42.59], [-2.13, 4.57, 42.6], [-1.96, 4.44, 40.05], [-0.15, 0.87, 40.04], [-10.66, 4.72, 39.85], [-10.64, 2.02, 39.09], [-0.06, 5.75, 39.01], [-2.08, 2.15, 39.01], [-1.96, 1.99, 36.47], [-0.15, 5.6, 36.47], [-10.65, 2.24, 36.25], [-10.64, 6.73, 35.44], [-0.04, 3.29, 35.48], [-2.04, 6.88, 35.38], [-2.03, 6.79, 32.75], [-0.25, 3.21, 32.96], [-4.26, 3.53, 32.76], [-4.26, 0.98, 31.6], [-0.05, 0.92, 31.9], [-2.1, 4.51, 31.66], [-8.37, 3.32, 43.6], [-6.54, 6.9, 43.6], [-4.26, 3.6, 43.6], [-4.26, 0.99, 42.75], [-6.39, 4.57, 42.59], [-8.52, 0.98, 42.6], [-8.36, 0.85, 40.05], [-6.55, 4.46, 40.04], [-4.26, 1.13, 39.85], [-4.25, 5.61, 39.09], [-6.46, 2.16, 39.01], [-8.47, 5.74, 39.01], [-8.36, 5.58, 36.47], [-6.55, 2.01, 36.47], [-4.25, 5.92, 36.19], [-4.25, 3.19, 35.55], [-6.48, 6.89, 35.41], [-8.48, 3.28, 35.46], [-8.27, 3.21, 32.95], [-6.49, 6.79, 32.76], [-10.66, 6.92, 32.34], [-10.66, 4.07, 31.91], [-6.42, 4.52, 31.66], [-8.47, 0.91, 31.9]], "largest_force_eV_per_A": 0.016}, "notes_on_the_results": {"warnings": ["The Fermi level has reached r²SCAN's own valence band, whose carriers hold it back, so the barriers are less sure. The edges are read just behind the relaxed atoms.", "A negative barrier's size isn't reliable, since the edges were corrected after the charge had settled, and the k-mesh misses the band's extremum. It means that there is little or no barrier, and that the other is about the gap.", "Cu₂SnTe₃ has few states at its Fermi level, which its faces, strain or doping can therefore move, and it's calculated without spin–orbit coupling.", "The comparison with measurements had no search of the whole zone, and took every spin–orbit shift from r²SCAN, so it doesn't test how the edges of CaAgAs are found here."]}, "run_times": ["structure search with the learned potential PET-MAD and D3 (156 atoms): 295 s on 16 vCPUs (AMD EPYC).", "r²SCAN+rVV10 potentials and edges of a bulk crystal in our DFT code (9 atoms): 6 s on 16 vCPUs (AMD EPYC).", "HSE06 band edges of a bulk crystal in our DFT code (9 atoms): 12 s on 16 vCPUs (AMD EPYC).", "r²SCAN+rVV10 relaxation of a slab in our DFT code, 7 runs (48 to 156 atoms): 96 to 1,312 s each on 16 vCPUs (AMD EPYC, Intel Xeon).", "r²SCAN+rVV10 single point of a slab in our DFT code, 6 runs (108 to 156 atoms): 210 to 1,049 s each on 60 vCPUs (AMD EPYC, Intel Xeon).", "r²SCAN+rVV10 single point of a slab in our DFT code (48 atoms): 212 s on 16 vCPUs (Intel Xeon).", "HSE06 band edges of CaAgAs, at listed points and over the zone, in our DFT code (9 atoms): 65 s on 16 vCPUs (Intel Xeon).", "HSE06 band edges of CaAgAs over the zone, without and with spin–orbit coupling, each started from r²SCAN, in our DFT code (9 atoms): 1,268 s on 16 vCPUs (Intel Xeon)."]}